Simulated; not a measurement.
{"material": "I-42d AgInS₂(101) on P6₃/mmc WSe₂(0001)", "family": "junctions of semiconductors and insulators", "design": {"substrate": "WSe2", "film": "AgInS2", "fit": 1}, "method": "One abrupt interface between two stoichiometric slabs in vacuum, at 0 K, with the film strained to the substrate. Indices are on the axes of each space group's standard setting. Each crystal was relaxed beforehand in r²SCAN+rVV10 in VASP. The learned potential PET-MAD ranked its faces and endings, and with D3 chose the arrangement, and but for magnetic metals and some other magnets set the film's thinning and inner displacements and each slab's far face, which DFT holds as they are. r²SCAN+rVV10 in our DFT code (PAW, 480 eV, dipole correction) relaxed up to 6 Å on each side of the interface, and the same atoms of each slab alone, for up to three pairs of endings. The values are those of the pair with the highest work of separation less the cost of its two cuts, which is the potential's less what the bare slabs gain in DFT. Band edges are those of the unstrained bulk crystals in HSE06, plus any spin–orbit shift from r²SCAN in VASP, lined up by the atoms' potentials in each slab's middle, and followed to the interface along any field there.", "check_against_measurements": {"summary": "The valence offsets were compared with published measurements on 103 pairs, whatever face was measured, and the conduction offsets on 40, many of them derived from measured gaps. They were 0.91 and 0.93 eV off (root mean square). Half of the valence offsets were within 0.38 eV, but 19 missed by over 1 eV, and the worst by 3.9 eV. Sorted afterwards, those with a face that is said to be made neutral by a partly filled plane, or with a warning of a field, did no better than predicting no change, and those with a gap of over 6 eV were about 1.2 eV off. The work and the dipole are unchecked. About a fifth of the library was added after this comparison: most of its magnets, ordered alloys and semimetals, every crystal of over 24 atoms, and those with Pr, Nd or a noble gas.", "properties": {"valence offset": {"bar": "missed, with a mean error in a change of 0.92 eV, against a bar of 0.35 and 1.76 for predicting no change", "least_change_taken_as_resolved": "0.95 eV"}, "conduction offset": {"bar": "missed, with a mean error in a change of 0.70 eV, against a bar of 0.35 and 1.42 for predicting no change", "least_change_taken_as_resolved": "0.95 eV"}}}, "known_limit": "Our DFT code often warns that a k-mesh, which is shifted off Γ, lacks the crystal's symmetry. For 107 bulk crystals with that warning, the HSE06 gaps were within 0.1 eV of VASP's. Its effect on the slabs is untested.", "warnings": ["Nothing tests how far the two crystals would react in time, or whether this interface could be grown. Other faces, endings or oxygen contents can give very different values."], "substrate": {"formula": "WSe2", "space_group": "P6_3/mmc", "lattice_lengths_A": [3.299, 3.299, 13.083], "face": "(0001)", "cells_in_the_ending": 1, "outer_planes_before_relaxing": "Se, W at 1.7 Å", "on_the_relaxed_bare_face": "each element's outermost atom lies at a depth of 0.0 Å for Se and 1.7 Å for W", "hse06_gap_eV": 1.42, "r2scan_rvv10_gap_without_spin_orbit_coupling_eV": 1.12, "spin_orbit_coupling_included": true, "bare_ionisation_energy_eV": 5.12, "bare_electron_affinity_eV": 3.7}, "film": {"formula": "AgInS2", "space_group": "I-42d", "lattice_lengths_A": [5.877, 5.877, 11.228], "face": "(101)", "cells_in_the_ending": 1, "outer_planes_before_relaxing": "Ag, S at 0.7 Å, Ag at 1.3 Å, S at 2.0 Å", "on_the_relaxed_bare_face": "each element's outermost atom lies at a depth of 0.0 Å for S, 0.6 Å for Ag and 2.1 Å for In", "note": "The lattice lengths are the unstrained crystal's, and the bare levels the strained film's.", "hse06_gap_eV": 1.45, "r2scan_rvv10_gap_without_spin_orbit_coupling_eV": 0.78, "spin_orbit_coupling_included": true, "bare_ionisation_energy_eV": 6.27, "bare_electron_affinity_eV": 4.81}, "fit": "2 cells of AgInS₂(101) on 8 of WSe₂(0001), with [010] along [1-100], in 75.4 Å² and 176 atoms; the film is strained by +4.1% and −2.8% in the plane and −0.3% along its normal", "values": {"valence_offset_eV": -0.86, "conduction_offset_eV": -0.82, "work_of_separation_J_per_m2": 0.27, "shortest_distance_across_A": 3.1, "interface_dipole_eV": 0.29, "alignment": "staggered (type II), with the lower conduction edge in AgInS₂ and the higher valence edge in WSe₂"}, "standard_errors": {}, "definitions": {"valence_offset_eV": "The film's valence edge less the substrate's.", "conduction_offset_eV": "The film's conduction edge less the substrate's.", "work_of_separation_J_per_m2": "The energy to part the interface into two relaxed slabs, with the film still strained.", "shortest_distance_across_A": "The shortest distance between an atom of the substrate and one of the film.", "interface_dipole_eV": "How far joining raises the film's levels against the substrate's, from where a common vacuum level puts them."}, "search": ["the learned potential PET-MAD, with D3's dispersion, relaxed 32 placings of 2 pairs of endings, and has a work of separation of 0.30 J/m² for this one", "WSe₂ ends, before relaxing and in one cell of its face, in Se, W at 1.7 Å", "AgInS₂ ends, before relaxing and in one cell of its face, in Ag, S at 0.7 Å, Ag at 1.3 Å, S at 2.0 Å"], "other_endings": ["in the same DFT with AgInS₂ ending in S, In at 0.6 Å, S at 1.2 Å, In at 1.9 Å, which ranks 0.04 J/m² behind: valence offset −1.17 eV, conduction offset −1.14 eV, dipole +0.17 eV and work of separation 0.23 J/m², with a bare ionisation energy of 6.46 eV for AgInS₂ and S–Se nearest across (its joined cell's furthest atom, of In, moved 0.77 Å; less sure, for charge in r²SCAN's own bands)"], "bonding": "shortest distance across 3.10 Å (Ag–Se, the film's atom first); contacts within 1.17 times their covalent radii and 0.7 Å of both atoms' shortest: none", "structure": {"cell_A": [[0.0, 5.715, 0.0], [-13.197, 0.0, 0.0], [0.0, 0.0, 64.0]], "symbols": "Se W Se Se W Se Se W Se Se W Se Se W Se Se W Se Se W Se Se W Se Se W Se Se W Se Se W Se Se W Se Se W Se Se W Se Se W Se Se W Se Se W Se Se W Se Se W Se Se W Se Se W Se Se W Se Se W Se Se W Se Se W Se Se W Se Se W Se Se W Se Se W Se Se W Se Se W Se Se W Se S In S In S Ag S Ag S In S In S Ag S Ag S In S In S Ag S Ag S In S In S Ag S Ag S In S In S Ag S Ag S In S In S Ag S Ag S In S In S Ag S Ag S In S In S Ag S Ag S In S In S Ag S Ag S In S In S Ag S Ag", "substrate_atoms": 96, "positions_from_the_learned_potential_A": [[-8.24, 0.95, 6.69], [-9.89, 1.9, 8.35], [-8.24, 0.95, 10.01], [-9.9, 1.9, 13.33], [-8.25, 0.95, 14.99], [-9.9, 1.9, 16.66], [-8.25, 0.95, 19.87], [-9.9, 1.9, 21.53], [-8.25, 0.95, 23.2], [-9.93, 1.95, 26.51], [-8.28, 1.0, 28.18], [-9.94, 1.96, 29.82], [-9.89, 3.8, 6.69], [-11.54, 4.76, 8.35], [-9.89, 3.8, 10.01], [-11.55, 4.76, 13.33], [-9.9, 3.81, 14.99], [-11.55, 4.76, 16.66], [-9.9, 3.81, 19.87], [-11.55, 4.76, 21.53], [-9.9, 3.81, 23.2], [-11.59, 4.8, 26.5], [-9.93, 3.86, 28.16], [-11.59, 4.79, 29.82], [-4.94, 0.95, 6.69], [-6.59, 1.9, 8.35], [-4.95, 0.95, 10.01], [-6.6, 1.9, 13.33], [-4.95, 0.95, 14.99], [-6.6, 1.9, 16.66], [-4.95, 0.95, 19.87], [-6.6, 1.9, 21.53], [-4.95, 0.95, 23.2], [-6.64, 1.95, 26.51], [-4.99, 0.99, 28.17], [-6.63, 1.95, 29.85], [-6.59, 3.8, 6.69], [-8.24, 4.76, 8.35], [-6.59, 3.8, 10.01], [-8.25, 4.76, 13.33], [-6.6, 3.81, 14.99], [-8.25, 4.76, 16.66], [-6.6, 3.81, 19.87], [-8.25, 4.76, 21.53], [-6.6, 3.81, 23.2], [-8.28, 4.81, 26.51], [-6.64, 3.85, 28.18], [-8.29, 4.81, 29.84], [-1.64, 0.95, 6.69], [-3.3, 1.9, 8.35], [-1.65, 0.95, 10.01], [-3.3, 1.9, 13.33], [-1.65, 0.95, 14.99], [-3.3, 1.9, 16.66], [-1.65, 0.95, 19.87], [-3.3, 1.9, 21.53], [-1.65, 0.95, 23.2], [-3.33, 1.94, 26.51], [-1.68, 0.98, 28.16], [-3.32, 1.92, 29.82], [-3.29, 3.8, 6.69], [-4.95, 4.76, 8.35], [-3.3, 3.8, 10.01], [-4.95, 4.76, 13.33], [-3.3, 3.81, 14.99], [-4.95, 4.76, 16.66], [-3.3, 3.81, 19.87], [-4.95, 4.76, 21.53], [-3.3, 3.81, 23.2], [-4.99, 4.8, 26.52], [-3.33, 3.84, 28.18], [-4.99, 4.8, 29.84], [-11.54, 0.95, 6.69], [-13.19, 1.9, 8.35], [-11.54, 0.95, 10.01], [-0.0, 1.9, 13.33], [-11.55, 0.95, 14.99], [-0.0, 1.9, 16.66], [-11.55, 0.95, 19.87], [-0.0, 1.9, 21.53], [-11.55, 0.95, 23.2], [-0.03, 1.94, 26.5], [-11.59, 0.99, 28.17], [-0.03, 1.94, 29.84], [-13.19, 3.8, 6.69], [-1.65, 4.76, 8.35], [-13.19, 3.8, 10.01], [-1.65, 4.76, 13.33], [-0.0, 3.81, 14.99], [-1.65, 4.76, 16.66], [-0.0, 3.81, 19.87], [-1.65, 4.76, 21.53], [-0.0, 3.81, 23.2], [-1.69, 4.79, 26.5], [-0.04, 3.84, 28.17], [-1.68, 4.8, 29.84], [-6.99, 0.83, 57.31], [-11.78, 4.63, 56.09], [-9.6, 3.6, 56.43], [-7.75, 5.0, 55.6], [-5.7, 3.75, 54.77], [-10.2, 2.35, 54.34], [-8.4, 0.66, 53.6], [-6.42, 2.08, 52.96], [-10.95, 3.61, 52.24], [-8.99, 5.01, 51.63], [-7.0, 3.66, 51.0], [-11.61, 2.15, 50.36], [-9.65, 0.75, 49.74], [-7.61, 2.11, 49.07], [-12.19, 3.56, 48.4], [-10.16, 4.95, 47.74], [-8.11, 3.61, 47.05], [-6.15, 5.01, 46.44], [-10.76, 0.81, 45.81], [-8.77, 2.15, 45.17], [-6.81, 0.75, 44.55], [-11.38, 4.97, 43.88], [-9.35, 3.56, 43.21], [-7.32, 4.95, 42.55], [-11.87, 0.75, 41.86], [-9.91, 2.15, 41.25], [-7.92, 0.81, 40.62], [-5.93, 2.15, 39.98], [-10.57, 3.6, 39.36], [-8.54, 4.97, 38.69], [-6.51, 3.56, 38.02], [-11.07, 2.06, 37.39], [-9.04, 0.74, 36.68], [-7.11, 2.17, 36.06], [-11.71, 3.66, 35.48], [-9.72, 5.02, 34.77], [-7.64, 3.73, 34.18], [-11.85, 1.83, 33.86], [-10.4, 0.28, 32.66], [-8.9, 2.07, 33.01], [-0.39, 3.69, 57.31], [-5.18, 1.77, 56.09], [-3.0, 0.75, 56.43], [-1.15, 2.14, 55.6], [-12.3, 0.89, 54.77], [-3.6, 5.21, 54.34], [-1.8, 3.52, 53.6], [-13.02, 4.94, 52.96], [-4.35, 0.75, 52.24], [-2.39, 2.15, 51.63], [-0.4, 0.81, 51.0], [-5.01, 5.01, 50.36], [-3.05, 3.6, 49.74], [-1.02, 4.97, 49.07], [-5.59, 0.7, 48.4], [-3.56, 2.1, 47.74], [-1.51, 0.75, 47.05], [-12.75, 2.15, 46.44], [-4.16, 3.66, 45.81], [-2.17, 5.01, 45.17], [-0.21, 3.6, 44.55], [-4.78, 2.11, 43.88], [-2.75, 0.7, 43.21], [-0.72, 2.1, 42.55], [-5.27, 3.61, 41.86], [-3.31, 5.01, 41.25], [-1.32, 3.66, 40.62], [-12.53, 5.01, 39.98], [-3.97, 0.75, 39.36], [-1.94, 2.11, 38.69], [-13.11, 0.7, 38.02], [-4.4, 4.8, 37.46], [-2.38, 3.58, 36.64], [-0.49, 5.05, 36.03], [-5.05, 0.86, 35.65], [-3.13, 2.18, 34.73], [-1.09, 0.81, 34.09], [-5.15, 4.79, 34.04], [-3.99, 3.17, 32.69], [-2.36, 4.91, 32.81]], "relaxed_positions_A": [[-8.24, 0.95, 6.69], [-9.89, 1.9, 8.35], [-8.24, 0.95, 10.01], [-9.9, 1.9, 13.33], [-8.25, 0.95, 14.99], [-9.9, 1.9, 16.66], [-8.25, 0.95, 19.87], [-9.9, 1.9, 21.53], [-8.25, 0.95, 23.2], [-9.93, 1.94, 26.48], [-8.28, 0.99, 28.16], [-9.93, 1.96, 29.8], [-9.89, 3.8, 6.69], [-11.54, 4.76, 8.35], [-9.89, 3.8, 10.01], [-11.55, 4.76, 13.33], [-9.9, 3.81, 14.99], [-11.55, 4.76, 16.66], [-9.9, 3.81, 19.87], [-11.55, 4.76, 21.53], [-9.9, 3.81, 23.2], [-11.58, 4.79, 26.47], [-9.93, 3.85, 28.14], [-11.59, 4.78, 29.8], [-4.94, 0.95, 6.69], [-6.59, 1.9, 8.35], [-4.95, 0.95, 10.01], [-6.6, 1.9, 13.33], [-4.95, 0.95, 14.99], [-6.6, 1.9, 16.66], [-4.95, 0.95, 19.87], [-6.6, 1.9, 21.53], [-4.95, 0.95, 23.2], [-6.63, 1.94, 26.49], [-4.98, 0.98, 28.15], [-6.63, 1.94, 29.83], [-6.59, 3.8, 6.69], [-8.24, 4.76, 8.35], [-6.59, 3.8, 10.01], [-8.25, 4.76, 13.33], [-6.6, 3.81, 14.99], [-8.25, 4.76, 16.66], [-6.6, 3.81, 19.87], [-8.25, 4.76, 21.53], [-6.6, 3.81, 23.2], [-8.27, 4.8, 26.48], [-6.63, 3.84, 28.16], [-8.28, 4.79, 29.83], [-1.64, 0.95, 6.69], [-3.3, 1.9, 8.35], [-1.65, 0.95, 10.01], [-3.3, 1.9, 13.33], [-1.65, 0.95, 14.99], [-3.3, 1.9, 16.66], [-1.65, 0.95, 19.87], [-3.3, 1.9, 21.53], [-1.65, 0.95, 23.2], [-3.33, 1.93, 26.48], [-1.67, 0.98, 28.14], [-3.32, 1.91, 29.8], [-3.29, 3.8, 6.69], [-4.95, 4.76, 8.35], [-3.3, 3.8, 10.01], [-4.95, 4.76, 13.33], [-3.3, 3.81, 14.99], [-4.95, 4.76, 16.66], [-3.3, 3.81, 19.87], [-4.95, 4.76, 21.53], [-3.3, 3.81, 23.2], [-4.98, 4.79, 26.49], [-3.33, 3.83, 28.16], [-4.98, 4.8, 29.82], [-11.54, 0.95, 6.69], [-13.19, 1.9, 8.35], [-11.54, 0.95, 10.01], [0.0, 1.9, 13.33], [-11.55, 0.95, 14.99], [0.0, 1.9, 16.66], [-11.55, 0.95, 19.87], [0.0, 1.9, 21.53], [-11.55, 0.95, 23.2], [-0.03, 1.93, 26.47], [-11.58, 0.98, 28.15], [-0.03, 1.93, 29.82], [-13.19, 3.8, 6.69], [-1.65, 4.76, 8.35], [-13.19, 3.8, 10.01], [-1.65, 4.76, 13.33], [0.0, 3.81, 14.99], [-1.65, 4.76, 16.66], [0.0, 3.81, 19.87], [-1.65, 4.76, 21.53], [0.0, 3.81, 23.2], [-1.69, 4.78, 26.48], [-0.03, 3.83, 28.14], [-1.68, 4.79, 29.82], [-6.97, 0.82, 57.34], [-11.75, 4.62, 56.12], [-9.58, 3.59, 56.45], [-7.72, 4.98, 55.63], [-5.67, 3.74, 54.79], [-10.17, 2.34, 54.36], [-8.37, 0.65, 53.62], [-6.39, 2.07, 52.98], [-10.92, 3.6, 52.26], [-8.96, 5.0, 51.65], [-6.97, 3.65, 51.02], [-11.58, 2.14, 50.38], [-9.62, 0.73, 49.76], [-7.59, 2.1, 49.09], [-12.16, 3.55, 48.42], [-10.13, 4.94, 47.76], [-8.09, 3.6, 47.07], [-6.12, 5.0, 46.46], [-10.73, 0.8, 45.83], [-8.74, 2.14, 45.19], [-6.79, 0.73, 44.57], [-11.35, 4.96, 43.9], [-9.33, 3.55, 43.23], [-7.29, 4.94, 42.57], [-11.85, 0.74, 41.88], [-9.88, 2.14, 41.27], [-7.89, 0.8, 40.64], [-5.91, 2.14, 40.0], [-10.55, 3.59, 39.38], [-8.51, 4.96, 38.71], [-6.49, 3.55, 38.04], [-11.06, 2.08, 37.39], [-9.04, 0.73, 36.7], [-7.11, 2.17, 36.08], [-11.71, 3.66, 35.49], [-9.72, 5.02, 34.78], [-7.64, 3.71, 34.2], [-11.86, 1.86, 33.84], [-10.41, 0.28, 32.67], [-8.92, 2.08, 33.02], [-0.37, 3.68, 57.34], [-5.15, 1.76, 56.12], [-2.98, 0.73, 56.45], [-1.12, 2.13, 55.63], [-12.27, 0.88, 54.79], [-3.58, 5.19, 54.36], [-1.77, 3.5, 53.62], [-12.99, 4.93, 52.98], [-4.33, 0.74, 52.26], [-2.36, 2.14, 51.65], [-0.37, 0.8, 51.02], [-4.98, 5.0, 50.38], [-3.03, 3.59, 49.76], [-0.99, 4.96, 49.09], [-5.57, 0.69, 48.42], [-3.53, 2.08, 47.76], [-1.49, 0.74, 47.07], [-12.72, 2.14, 46.46], [-4.13, 3.65, 45.83], [-2.14, 5.0, 45.19], [-0.19, 3.59, 44.57], [-4.75, 2.1, 43.9], [-2.73, 0.69, 43.23], [-0.7, 2.08, 42.57], [-5.25, 3.6, 41.88], [-3.29, 5.0, 41.27], [-1.29, 3.65, 40.64], [-12.5, 5.0, 40.0], [-3.95, 0.73, 39.38], [-1.91, 2.1, 38.71], [-13.09, 0.69, 38.04], [-4.41, 4.84, 37.43], [-2.38, 3.57, 36.67], [-0.5, 5.04, 36.05], [-5.05, 0.86, 35.63], [-3.12, 2.19, 34.73], [-1.08, 0.81, 34.12], [-5.19, 4.81, 34.0], [-3.99, 3.17, 32.7], [-2.36, 4.93, 32.84]], "largest_force_eV_per_A": 0.022}, "notes_on_the_results": {"warnings": ["Alone, the slab of AgInS₂ has rearranged, moving an atom of Ag by 1.2 Å, much as in the joined cell. Its bare levels are that slab's, and the work is measured against it."]}, "run_times": ["structure search with the learned potential PET-MAD and D3 (176 atoms): 386 s on 16 vCPUs (Intel Xeon).", "r²SCAN+rVV10 potentials and edges of a bulk crystal in our DFT code, 2 runs (6 to 8 atoms): 6 to 7 s each on 16 vCPUs (AMD EPYC).", "HSE06 band edges of a bulk crystal in our DFT code, 2 runs (6 to 8 atoms): 15 to 20 s each on 16 vCPUs (AMD EPYC).", "r²SCAN+rVV10 relaxation of a slab in our DFT code, 5 runs (80 to 176 atoms): 63 to 887 s each on 16 vCPUs (AMD EPYC).", "r²SCAN+rVV10 single point of a slab in our DFT code, 5 runs (80 to 176 atoms): 43 to 444 s each on 16 vCPUs (AMD EPYC)."]}